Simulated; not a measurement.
{"reaction": "Ta(NH2)Cl4 + NH3 → Ta(NH2)2Cl3 + HCl", "what": "Protolysis in the gas: the NH2 of NH3 takes the place of Cl on Ta, and that leaves with its H.", "about": "One reaction of two uncharged molecules in the gas. The first is a precursor for atomic layer or chemical vapour deposition, a fragment of one or the product of its earlier exchanges, and the other a co-reactant, etchant, by-product or radical that it may meet. Such reactions run where doses overlap, and are only analogues of those on a surface. The reaction was listed by rule, so the same pair may react faster in another way, and its molecules may never have been made. Each is taken as a monomer, though some, such as BH3 and many of Al's, dimerise. Formulas show which atoms are joined, and no multiple bonds.", "method": {"program": "PySCF 2.15.1, in Gaussian basis sets with density fitting. Elements beyond Kr have scalar-relativistic core potentials, and lighter ones no relativity.", "search": "The learned potential OrbMol-v2 searched each molecule's shapes, conformers and spins. It sought the path from random guesses with the bonds half made, and by drawing the free molecules together, and followed each saddle down on both sides. Isomers of one complex are taken to interconvert freely.", "structures": "The lowest few forms of each molecule and the lowest path's saddles were relaxed in ωB97X-D3(BJ), in def2-TZVP with def2-SVP on C and H. So were that path's intermediates, and the reactants' complex and the deepest one where the potential binds them by over 34 kJ/mol, in one whole spin. That functional also gave the harmonic vibrations (by finite differences), the dipoles, the Mayer bond orders and the Hirshfeld charges, whose free atoms are spherical, spin-restricted Hartree–Fock ones.", "energies": "Single points on those structures in def2-TZVPD, with no counterpoise correction. ωB97M-V is the main method, and each molecule has the spin that is lowest in it. Open shells are unrestricted, and so is a singlet saddle, pair's complex or molecule with a partly filled d shell, where ωB97X-D3(BJ) finds that lower. Those states were tested for stability only in that functional, from which the others start. The d⁰ molecules of Cr, Ru and Os were tested too, unless a doubt says otherwise, but are taken as open shells only where all four functionals prefer that by 8 kJ/mol or more, since exact exchange favours it. Other singlet molecules are restricted and untested. r²SCAN has no exact exchange, and usually puts barriers too low. Spin–orbit coupling is left out, but for the levels of free O, OH and halogen atoms, which are from separate first-order PBE0 runs in our DFT code.", "CCSD(T)": "On restricted Hartree–Fock orbitals with a frozen core, in def2-TZVPP, plus MP2's change on going to def2-QZVPP. It isn't extrapolated to a complete basis. Transition metals' outer s and p shells, and the d shells of Ga to Br and In to I, are correlated in these valence bases with no counterpoise correction, which overbinds their saddles and complexes (by up to 26 kJ/mol, or 39%, in a few tests in MP2).", "thermal_terms": "Ideal gases at 1 bar, of rigid rotors with unscaled harmonic vibrations, each in one conformer. The entropy of modes under about 100 cm⁻¹ is damped by Grimme's formula. All the methods share these terms.", "rates": "Transition-state theory from the free reactants over each saddle, with Eckart's tunnelling. That is in series with their meeting, as hard spheres 5 Å across, and with the products' parting, by detailed balance with such a meeting (or for a single product, with its falling apart at kT/h). They're forward rates, in the limit of high pressure, with any complex in a steady state. An error of 10 kJ/mol changes one eightfold at 300 °C. The shared entropies' error can be tenfold too, and isn't in the spread."}, "known_errors": ["Against measurements on small molecules, ωB97M-V missed three of our five marks. Its reaction enthalpies are off by 7 kJ/mol on average (8%) in 27 cases with no transition metal, which passed, and by 20 (24%) in 14 with one, which missed. Its 16 rates of abstraction are off threefold on average, which passed. Its 12 other rates are off twentyfold, and their changes between like cases by 106%, which missed. The worst are its only two of transition metals: Ti(NMe2)4 with NH3 is ten million times too slow, for no known reason, and Fe(CO)4 with H2, which changes spin, 20,000 times too fast. Its 20 activation energies are off by 7 kJ/mol (42%), which missed. In that order CCSD(T), which lacks that Ti case, is off by 6%, 16%, elevenfold, eightfold and 21%. Four more cases have no calculated rate. Nearly all the rates are of silanes and germanes, and none is of Mo, W, Ru, Rh or Ir, nor of an exchange between centres, a silylation, an addition to an oxo or a transfer of O.", "In 47 random cases with a rate, most of them small, a separate search from other random starts gave one over ten times higher in 1 (2%), by 300,000 times, and over ten times lower in 2.", "DFT refines only the potential's lowest saddle for a stage, unless that fails. "], "molecules": {"Ta(NH2)Cl4": {"spin": "singlet", "reacting_bonds": ["Ta–Cl 2.32 Å, order 1.09"], "charges_e": ["Ta +0.64"], "dipole_D": 2.41, "symmetry_number": 2}, "NH3": {"spin": "singlet", "reacting_bonds": ["H–N 1.01 Å, order 1.00"], "dipole_D": 1.7, "symmetry_number": 3}, "Ta(NH2)2Cl3": {"spin": "singlet", "reacting_bonds": ["Ta–N 1.97 Å, order 1.24"], "charges_e": ["Ta +0.67"], "dipole_D": 2.71, "symmetry_number": 2}, "HCl": {"spin": "singlet", "reacting_bonds": ["H–Cl 1.28 Å, order 0.99"], "dipole_D": 1.26, "symmetry_number": 1}}, "reaction_enthalpy_at_298_K_kJ_mol": {"ωB97M-V": 38.8, "PW6B95-D3(BJ)": 48.1, "PBE0-D3(BJ)": 47.2, "r²SCAN-D4": 48.1, "CCSD(T)": 38.3, "range": "9.8 kJ/mol, 22% of their mean size", "signs": "agree"}, "of_which_zero_point_kJ_mol": -10.0, "reaction_entropy_at_298_K_J_mol_K": -0.9, "ωB97M-V_reaction_free_energy_at_1_bar_kJ_mol": {"100 °C": 38.9, "200 °C": 38.4, "300 °C": 37.7, "400 °C": 36.7}, "paths": [{"whole_spin": "singlet", "tries": 288, "path": "The lowest found. A lower one may exist.", "stages": [{"saddle_between": "the reactants' complex and the products' complex, by descents in DFT", "imaginary_mode_cm-1": "72i", "enthalpy_over_the_free_reactants_at_298_K_kJ_mol": {"ωB97M-V": 41.1, "PW6B95-D3(BJ)": 48.1, "PBE0-D3(BJ)": 41.8, "r²SCAN-D4": 42.2, "CCSD(T)": 42.1, "range": "7.0 kJ/mol, 16% of their mean size", "signs": "agree"}, "of_which_zero_point_kJ_mol": -5.0, "entropy_at_298_K_J_mol_K": -146.1, "parting": ["Ta–Cl 3.27 Å, order 0.21", "H–N 1.79 Å, order 0.10"], "forming": ["Ta–N 2.04 Å, order 0.98", "H–Cl 1.33 Å, order 0.84"], "charge_on_the_first_reactants_atoms_e": 0.0, "structure_Å": "Ta 0.00 0.00 0.00; Cl -0.87 0.10 -2.15; Cl 1.14 -2.98 -0.75; Cl -1.64 -1.44 0.76; Cl 1.24 -0.13 1.95; N -0.57 1.81 0.40; H -0.34 2.29 1.25; H -1.11 2.37 -0.24; N 1.81 -0.03 -0.94; H 1.90 0.25 -1.90; H 1.73 -1.82 -0.99; H 2.66 0.17 -0.42"}], "lowest_complexes_found": [{"what": "the reactants' complex", "enthalpy_over_the_free_reactants_at_298_K_kJ_mol": {"ωB97M-V": -97.3, "PW6B95-D3(BJ)": -91.1, "PBE0-D3(BJ)": -93.8, "r²SCAN-D4": -91.7, "range": "6.2 kJ/mol, 7% of their mean size", "signs": "agree"}, "entropy_at_298_K_J_mol_K": -132.5, "parting": ["Ta–Cl 2.36 Å, order 1.05", "H–N 1.02 Å, order 0.95"], "forming": ["Ta–N 2.36 Å, order 0.42", "H–Cl 2.71 Å, order 0.00"], "charge_on_the_first_reactants_atoms_e": -0.25}]}], "rates": {"°C": [100, 200, 300, 400], "log10_rate_constant_cm3_per_molecule_and_s": {"ωB97M-V": [-19.8, -18.4, -17.5, -16.7], "PW6B95-D3(BJ)": [-20.8, -19.2, -18.1, -17.3], "PBE0-D3(BJ)": [-19.9, -18.5, -17.5, -16.8], "r²SCAN-D4": [-20.0, -18.5, -17.6, -16.8], "CCSD(T)": [-20.0, -18.5, -17.5, -16.8], "range": [1.0, 0.8, 0.6, 0.6]}, "ωB97M-V_log10_chance_per_collision": [-10.5, -9.2, -8.3, -7.6], "ωB97M-V_limited_at_300_°C_by": "a saddle", "ωB97M-V_tunnelling_factor_at_the_highest_saddle": [1.0, 1.0, 1.0, 1.0]}, "run_times": ["search over shapes, conformers and spins, with the learned potential OrbMol-v2, 4 runs (2 to 10 atoms): 10 to 47 s each on 4 vCPUs (AMD EPYC).", "ωB97X-D3(BJ) relaxations and vibrations, and single points in four functionals, in PySCF, 2 runs (8 to 10 atoms): 466 to 995 s each on 8 vCPUs (AMD EPYC).", "ωB97X-D3(BJ) relaxations and vibrations, and single points in four functionals, in PySCF, 2 runs (2 to 4 atoms): 8 to 16 s each on 4 vCPUs (AMD EPYC).", "search for a reaction's path, with the learned potential OrbMol-v2, 2 runs (12 atoms): 282 to 517 s each on 16 vCPUs (AMD EPYC, Intel Xeon).", "ωB97X-D3(BJ) saddle search and vibrations, and single points in four functionals, in PySCF (12 atoms): 2,319 s on 8 vCPUs (AMD EPYC).", "ωB97X-D3(BJ) relaxation of a complex, its vibrations, and single points in four functionals, in PySCF (12 atoms): 1,379 s on 8 vCPUs (AMD EPYC).", "CCSD(T) in a triple-zeta basis, and MP2 in that and a quadruple-zeta one, in PySCF, 3 runs (8 to 12 atoms): 861 to 3,256 s each on 16 vCPUs (AMD EPYC).", "CCSD(T) in a triple-zeta basis, and MP2 in that and a quadruple-zeta one, in PySCF, 2 runs (2 to 4 atoms): 4 to 8 s each on 4 vCPUs (AMD EPYC)."]}